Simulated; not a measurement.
{"formula": "K2Mn3Te4", "space_group": "Ibam", "property": "magnetic ground state among collinear orders", "method": {"name": "r²SCAN+rVV10", "program": "dft", "known_error": "On insulators without a U in our tests, it told rightly whether a magnet has a net moment or is an antiferromagnet in 124 of 135, missed measured ordered moments by 0.4 μB on average, and gave an order to 9 of 22 that really have none. Its competing phases and elements may have used any of our builds. Put on one zero, their energies agreed within 0.13 meV per atom in nine of ten, but about one magnetic run in fifty ended in another state."}, "notes": ["The moments are spins alone, and a site's is that within a sphere whose radius is about 0.4 of its atom's shortest bond.", "A label such as Mn1 counts that element's sites, in the structure's order.", "The values with spin–orbit coupling rest on a further run, with no atom moved and the spins started along c. All the others leave it out.", "Without a U, the gap in r²SCAN+rVV10 of a compound with moments on an open d shell can be several times too narrow."], "caution": "Some of these results are doubtful; see the notes after them.", "structure": {"cell": {"a": 6.219, "b": 12.348, "c": 14.727}, "sites": [["K", "8j", 0.2433, 0.3737, 0], ["Mn", "4a", 0, 0, 0.25], ["Mn", "8g", 0, 0.2544, 0.25], ["Te", "16k", 0.2408, 0.1273, 0.1397]], "relaxed_in": "r²SCAN+rVV10", "starting_structure": "a guess, made by putting other elements into another crystal's structure, and relaxing or resizing it with learned potentials"}, "values": {"magnetic_order": "antiferromagnetic", "kind_of_order_is_decided_in_this_method": true, "net_moment_μB_per_formula_unit": 0.0, "site_moments_μB": {"Mn1": [4.29, -4.29], "Mn2": [4.21, -4.21]}, "with_spin_orbit": {"sizes_of_spin_moments_μB": {"Mn": 4.23}}, "without_it_on_the_same_k_points": {"sizes_of_spin_moments_μB": {"Mn": 4.24}}, "list_of_orders": [{"order": "the ground state's order (spins opposed in all of the Mn2–Mn2 pairs at 3.22 Å, all of the Mn1–Mn2 pairs at 3.28 Å, none of the Mn2–Mn2 pairs at 5.85 Å and all of the Mn1–Mn1 pairs at 7.43 Å)", "energy_meV_per_magnetic_atom": -203}, {"order": "spins opposed in all of the Mn2–Mn2 pairs at 3.22 Å, all of the Mn1–Mn2 pairs at 3.28 Å, none of the Mn2–Mn2 pairs at 5.85 Å and none of the Mn1–Mn1 pairs at 7.43 Å", "energy_meV_per_magnetic_atom": -200}, {"order": "spins opposed in all of the Mn2–Mn2 pairs at 3.22 Å, half of the Mn1–Mn2 pairs at 3.28 Å, all of the Mn2–Mn2 pairs at 5.85 Å and all of the Mn1–Mn1 pairs at 7.43 Å", "energy_meV_per_magnetic_atom": -181}, {"order": "parallel spins", "energy_meV_per_magnetic_atom": 0}]}, "ground_state": {"method": "r²SCAN+rVV10", "program": "dft", "energy_above_hull_meV_per_atom": 0}, "notes_on_the_results": {"notes": ["By their coarse meshes of k-points, the list's energies can be several meV off.", "Spins are opposed in all of the Mn2–Mn2 pairs at 3.11 Å and in all of the Mn1–Mn2 pairs at 3.14 Å.", "This is the lowest state found from 24 collinear starts. The list's distances and energies, per Mn, are from rougher runs with fewer k-points, on the structure relaxed from parallel spins. With the two compared states relaxed and with the full k-points, this state lies 236 meV per Mn below parallel spins. The list leaves out further states, from −181 up."]}}